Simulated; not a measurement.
{"series": "Selective deposition: HfCl₄ [hafnium tetrachloride] on a layer of PhPO₃H₂ [phenylphosphonic acid] on each surface", "what_changes": "the surface", "about": "These values are gathered from the members' own records, and the series may have further members that aren't given here. A pair of members is compared in the methods that have both. The methods disagree on it if two put it in opposite orders, each by more than any stated margin, and it's otherwise too close to tell if one is within that margin. Signs are counted likewise. A percentage is null where the mean size is within the margin. Agreement between methods doesn't show that they're right.", "quantities": [{"quantity": "the whole precursor's adsorption energy on the full layer, in eV", "methods_and_checks": ["Plane-wave PAW DFT on slabs in the DFT code. Learned potentials proposed the structures, r²SCAN+rVV10 converged them, and any other method is a single point on those. Energies have no zero-point terms. Each member has the fastest of its searched reactions, by transition-state theory at 250 °C and 10 Pa, so the sort can change along the series. A product can fall back until its by-product leaves, or until a further step uses it up, which is assumed to take a second. An H atom that splits off an arriving molecule on a metal is assumed not to return. The layer is one packing in a small periodic cell, on an ideal slab, and a missing molecule repeats in every cell. A real layer has a range of gaps, and boundaries and dirt, and can spread aside to make room. A co-reactant can also change it, as by hydrolysing a silane's remaining ligands. So these numbers don't say whether a real film grows. No barrier in a layer has been checked against a measurement. Forty cases on layers were searched again, from another seed and with twice the effort. In r²SCAN+rVV10, 76 bound states moved by 0.06 eV on average (5% of the binding), and three were lower by 0.2 to 0.9 eV. 126 reactions' tops moved by 0.15 eV (13% of their mean distance from the gas's level): 12 were lower by 0.2 to 1.3 eV, and 14 higher by 0.2 to 1.0. So the fastest rate at 250 °C moved over a hundredfold on 17 of 75 faces. Both searches share their potentials and their rules for sites, and can miss the same path. These are calculated steps on ideal slabs, and no forecast of whether or where a film grows, even where the methods agree. A rule that we built on such steps called 22 of 50 published cases of selective deposition rightly (44%), where always saying “no selectivity” gets 25."], "members": [{"member": "amorphous SiO₂ with 4.1 OH per nm²", "r²SCAN+rVV10": -1.53, "rev-vdW-DF2": -1.15, "optB88-vdW": -1.5, "HSE06-D3(BJ)": -1.57, "ωB97M-V": -1.82}, {"member": "bare Cu(111)", "r²SCAN+rVV10": -0.44, "rev-vdW-DF2": -0.32, "optB88-vdW": -0.51}, {"member": "bare Ru(0001)", "r²SCAN+rVV10": -1.92, "rev-vdW-DF2": -1.51, "optB88-vdW": -1.82}, {"member": "bare W(110)", "r²SCAN+rVV10": -1.51, "rev-vdW-DF2": -1.14, "optB88-vdW": -1.33}]}, {"quantity": "the energy of the fastest reaction's top on the full layer, from the reactants, in eV"}, {"quantity": "the whole precursor's adsorption energy on the layer with one molecule missing, in eV", "methods_and_checks": ["Plane-wave PAW DFT on slabs in the DFT code. Learned potentials proposed the structures, r²SCAN+rVV10 converged them, and any other method is a single point on those. Energies have no zero-point terms. Each member has the fastest of its searched reactions, by transition-state theory at 250 °C and 10 Pa, so the sort can change along the series. A product can fall back until its by-product leaves, or until a further step uses it up, which is assumed to take a second. An H atom that splits off an arriving molecule on a metal is assumed not to return. The layer is one packing in a small periodic cell, on an ideal slab, and a missing molecule repeats in every cell. A real layer has a range of gaps, and boundaries and dirt, and can spread aside to make room. A co-reactant can also change it, as by hydrolysing a silane's remaining ligands. So these numbers don't say whether a real film grows. No barrier in a layer has been checked against a measurement. Forty cases on layers were searched again, from another seed and with twice the effort. In r²SCAN+rVV10, 76 bound states moved by 0.06 eV on average (5% of the binding), and three were lower by 0.2 to 0.9 eV. 126 reactions' tops moved by 0.15 eV (13% of their mean distance from the gas's level): 12 were lower by 0.2 to 1.3 eV, and 14 higher by 0.2 to 1.0. So the fastest rate at 250 °C moved over a hundredfold on 17 of 75 faces. Both searches share their potentials and their rules for sites, and can miss the same path. These are calculated steps on ideal slabs, and no forecast of whether or where a film grows, even where the methods agree. A rule that we built on such steps called 22 of 50 published cases of selective deposition rightly (44%), where always saying “no selectivity” gets 25."], "members": [{"member": "amorphous SiO₂ with 4.1 OH per nm²", "r²SCAN+rVV10": -1.87, "rev-vdW-DF2": -1.65, "optB88-vdW": -1.96, "HSE06-D3(BJ)": -2.02, "ωB97M-V": -2.0}, {"member": "bare Cu(111)", "note": "It binds more strongly beyond a barrier to its entry.", "r²SCAN+rVV10": -0.62, "rev-vdW-DF2": -0.49, "optB88-vdW": -0.73}, {"member": "bare Ru(0001)", "r²SCAN+rVV10": -3.1, "rev-vdW-DF2": -2.58, "optB88-vdW": -2.63}, {"member": "bare W(110)", "r²SCAN+rVV10": -3.18, "rev-vdW-DF2": -2.73, "optB88-vdW": -2.76}]}, {"quantity": "the energy of the fastest reaction's top on the layer with one molecule missing, from the reactants, in eV"}]}